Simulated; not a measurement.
{"formula": "Rb6Pd3Br4Cl8", "space_group": "Amm2", "property": "orbital make-up of the electronic states", "method": {"name": "r²SCAN+rVV10, with Löwdin's projections of the states", "program": "our DFT code", "known_error": "In our tests on 61 crystals, our DFT code and VASP agreed within 0.05 eV on a centre and 1 point on a share nine times in ten, but another choice of orbitals often changes a share by 10 to 60% of itself, and typically moves a centre by 0.1 eV, or by 0.3 for an early metal's d and 0.7 for a metal's p."}, "notes": ["Our DFT code projects the states on free atoms' orbitals, made orthogonal by Löwdin's method, and our own script averages over energy, so counts and shares are approximate.", "A shell's centre is the mean energy of the middle 80% of its filled states, over all its element's atoms, and its marks are the means around their 10% and 90% points. Its count includes its share of the bonds, so a formally empty shell has one too.", "Energies are from the valence-band top, and states are counted down to −12 eV, or −17 for Rb 4p, Br 4p and Cl 3p. A shell may have gaps between its marks, so its centre is a mean and needn't be a level. Weight in a distant band can pull a mark far out, and the centre too.", "The shares of the highest filled and the lowest empty state are means over any states that are degenerate with them. Those within 0.3 eV can differ, since a flatter band nearby can outweigh that state.", "The rest of the states lies in shells that aren't named, such as most elements' outer s, or in no orbital, as between the atoms. Most metals' empty p shells aren't projected on, so their neighbours' counts and shares take in part of that weight.", "These states are calculated without spin–orbit coupling, which would split Br 4p and Rb 4p.", "The remaining notes are on the crystal's structure and ground state.", "In our tests on compounds of Rh, Ir, Pd, Pt or Au with oxygen or a halogen, the gap in r²SCAN+rVV10 was typically 30 to 50% narrower than HSE06's, which may itself be too wide."], "structure": {"cell": {"a": 4.326, "b": 31.913, "c": 9.927}, "sites": [["Rb", "4d", 0, 0.0843, 0.0009], ["Rb", "4d", 0, 0.0858, 0.5], ["Rb", "4d", 0, 0.2448, 0.4893], ["Pd", "2b", 0.5, 0, 0.2509], ["Pd", "4e", 0.5, 0.1674, 0.7468], ["Br", "2b", 0.5, 0, 0.0029], ["Br", "2b", 0.5, 0, 0.4984], ["Br", "4e", 0.5, 0.1692, 0.993], ["Cl", "4e", 0.5, 0.0727, 0.2507], ["Cl", "4e", 0.5, 0.0949, 0.751], ["Cl", "4e", 0.5, 0.1658, 0.5115], ["Cl", "4e", 0.5, 0.2401, 0.7415]], "relaxed_in": "r²SCAN+rVV10", "starting_structure": "a guess, made by putting other elements into another crystal's structure, and relaxing or resizing it with learned potentials"}, "values": {"filled_shells": {"Rb 4p": {"electrons_per_atom": 6.0, "centre_eV": -9.39, "lower_mark_eV": -9.5, "upper_mark_eV": -9.3}, "Pd 4d": {"electrons_per_atom": 8.8, "centre_eV": -1.54, "lower_mark_eV": -4.1, "upper_mark_eV": -0.3}, "Br 4p": {"electrons_per_atom": 5.5, "centre_eV": -1.75, "lower_mark_eV": -3.6, "upper_mark_eV": -0.4}, "Cl 3p": {"electrons_per_atom": 5.6, "centre_eV": -2.38, "lower_mark_eV": -4.1, "upper_mark_eV": -0.8}}, "shares_within_0.3_eV_of_the_valence_band_top_percent": {"Pd 4d": 60, "Br 4p": 22, "Cl 3p": 15, "the rest": 3}, "shares_within_0.3_eV_of_the_conduction_band_bottom_percent": {"Pd 4d": 45, "Cl 3p": 30, "Br 4p": 18, "the rest": 7}, "shares_of_the_highest_filled_state_percent": {"Br 4p": 53, "Pd 4d": 46, "the rest": 1}, "shares_of_the_lowest_empty_state_percent": {"Pd 4d": 46, "Cl 3p": 29, "Br 4p": 17, "the rest": 8}}, "ground_state": {"method": "r²SCAN+rVV10", "program": "our DFT code", "energy_above_hull_meV_per_atom": 1, "magnetic_order": "none"}, "notes_on_the_results": {"notes": ["The highest energy at which Rb 4p holds most of the states is −9.25 eV, and the next band begins 4.75 eV above that."]}, "run_times": {"this_property": ["Our DFT code, r²SCAN+rVV10 single point with density of states (21 atoms, 54 k-points, 468-point k-mesh for the density of states): 3.7 min on 16 vCPUs (Intel Xeon)."]}}